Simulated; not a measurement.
{"series": "The wires of CoSi (B20) along [110]", "what_changes": "the diameter, and with it the cross-section's shape and any surplus element", "about": "These values are gathered from the members' own records, and the series may have further members that aren't given here. A pair of members is compared in the methods that have both. The methods disagree on it if two put it in opposite orders, each by more than any stated margin, and it's otherwise too close to tell if one is within that margin. Signs are counted likewise. A percentage is null where the mean size is within the margin. Agreement between methods doesn't show that they're right.", "quantities": [{"quantity": "the ballistic conductance per area along [110], in 1/(fΩ m²)", "methods_and_checks": ["Plane-wave DFT in VASP, for perfect, free-standing cuts through the crystal, relaxed in r²SCAN in their shortest repeat, and scaled to each other method's lattice. Sizes are nominal. The ballistic conductance counts the open channels at 300 K, and isn't a resistivity. It hasn't been checked against measurements."], "members": [{"member": "0.42 nm, of Co4Si4", "note": "An atom moved by 1.2 Å from the ideal cut, so this has partly rebuilt itself, and may no longer have the named faces or the crystal's packing. It has moments in r²SCAN, unlike the bulk in these runs. r²SCAN tends to overestimate a metal's moments, so they may be too large or spurious. In r²SCAN and RPBE it has a gap, so only thermal carriers conduct, and their number is very unsure, as these functionals usually underestimate gaps. The work function is then counted from within that gap. In RPBE two starts ended in different states of the spins. ", "r²SCAN": 0.0014, "PBEsol": 0.333, "RPBE": 0.0567}, {"member": "0.55 nm, of Co7Si7", "note": "An atom moved by 0.7 Å from the ideal cut, so this has partly rebuilt itself, and may no longer have the named faces or the crystal's packing. It has moments in r²SCAN, unlike the bulk in these runs. r²SCAN tends to overestimate a metal's moments, so they may be too large or spurious. In r²SCAN it has a gap, so only thermal carriers conduct, and their number is very unsure, as these functionals usually underestimate gaps. The work function is then counted from within that gap. In PBEsol the conductance changes by over half within 0.1 eV of the chemical potential, so a small error in the levels would move it much.", "r²SCAN": 0.0253, "PBEsol": 0.434, "RPBE": 0.392}, {"member": "0.81 nm, of Co15Si15", "note": "It has moments in r²SCAN, unlike the bulk in these runs. r²SCAN tends to overestimate a metal's moments, so they may be too large or spurious. In PBEsol the conductance changes by over half within 0.1 eV of the chemical potential, so a small error in the levels would move it much.", "r²SCAN": 0.274, "PBEsol": 0.171, "RPBE": 0.207}, {"member": "1.00 nm, of Co23Si23", "note": "It has moments in r²SCAN, unlike the bulk in these runs. r²SCAN tends to overestimate a metal's moments, so they may be too large or spurious. In PBEsol two starts ended in different states of the spins. In RPBE a start from larger moments didn't settle or gave no result.", "r²SCAN": 0.142, "PBEsol": 0.185, "RPBE": 0.212}, {"member": "1.35 nm, of Co42Si42", "note": "It has moments in r²SCAN, unlike the bulk in these runs. r²SCAN tends to overestimate a metal's moments, so they may be too large or spurious. In r²SCAN the conductance changes by over half within 0.1 eV of the chemical potential, so a small error in the levels would move it much.", "r²SCAN": 0.0493, "PBEsol": 0.1, "RPBE": 0.101}, {"member": "1.57 nm, of Co57Si57", "note": "It has moments in r²SCAN, unlike the bulk in these runs. r²SCAN tends to overestimate a metal's moments, so they may be too large or spurious. In r²SCAN the conductance changes by over half within 0.1 eV of the chemical potential, so a small error in the levels would move it much. In r²SCAN two starts ended in different states of the spins. ", "r²SCAN": 0.0795, "PBEsol": 0.0895}], "agreement": {"margin": 0.002, "all methods": {"on_each_member's_sign": {"agree": 5, "disagree": 0, "too_close_to_tell": 1}, "on_each_pair's_order": {"agree": 5, "disagree": 10}}, "PBEsol against r²SCAN": {"on_each_member's_sign": {"agree": 5, "disagree": 0, "too_close_to_tell": 1}, "on_each_pair's_order": {"agree": 5, "disagree": 10}, "mean_difference": 0.123, "mean_absolute_difference_as_percent_of_the_mean_size": 165.7, "mean_absolute_difference_in_changes_between_members_as_percent_of_their_mean_size": 202.5}, "RPBE against r²SCAN": {"on_each_member's_sign": {"agree": 4, "disagree": 0, "too_close_to_tell": 1}, "on_each_pair's_order": {"agree": 6, "disagree": 4}, "mean_difference": 0.0953, "mean_absolute_difference_as_percent_of_the_mean_size": 124.1, "mean_absolute_difference_in_changes_between_members_as_percent_of_their_mean_size": 133.8}}}, {"quantity": "the excess energy over the bulk and any surplus element, for the nominal surface, in J/m²", "methods_and_checks": ["Plane-wave DFT in VASP, for perfect, free-standing cuts through the crystal, relaxed in r²SCAN in their shortest repeat, and scaled to each other method's lattice. Sizes are nominal. The ballistic conductance counts the open channels at 300 K, and isn't a resistivity. It hasn't been checked against measurements."], "members": [{"member": "0.42 nm, of Co4Si4", "note": "An atom moved by 1.2 Å from the ideal cut, so this has partly rebuilt itself, and may no longer have the named faces or the crystal's packing. It has moments in r²SCAN, unlike the bulk in these runs. r²SCAN tends to overestimate a metal's moments, so they may be too large or spurious. In r²SCAN and RPBE it has a gap, so only thermal carriers conduct, and their number is very unsure, as these functionals usually underestimate gaps. The work function is then counted from within that gap. In RPBE two starts ended in different states of the spins. ", "r²SCAN": 2.55, "PBEsol": 2.95, "RPBE": 2.23}, {"member": "0.55 nm, of Co7Si7", "note": "An atom moved by 0.7 Å from the ideal cut, so this has partly rebuilt itself, and may no longer have the named faces or the crystal's packing. It has moments in r²SCAN, unlike the bulk in these runs. r²SCAN tends to overestimate a metal's moments, so they may be too large or spurious. In r²SCAN it has a gap, so only thermal carriers conduct, and their number is very unsure, as these functionals usually underestimate gaps. The work function is then counted from within that gap. In PBEsol the conductance changes by over half within 0.1 eV of the chemical potential, so a small error in the levels would move it much.", "r²SCAN": 2.52, "PBEsol": 2.9, "RPBE": 2.21}, {"member": "0.81 nm, of Co15Si15", "note": "It has moments in r²SCAN, unlike the bulk in these runs. r²SCAN tends to overestimate a metal's moments, so they may be too large or spurious. In PBEsol the conductance changes by over half within 0.1 eV of the chemical potential, so a small error in the levels would move it much.", "r²SCAN": 2.43, "PBEsol": 2.76, "RPBE": 2.11}, {"member": "1.00 nm, of Co23Si23", "note": "It has moments in r²SCAN, unlike the bulk in these runs. r²SCAN tends to overestimate a metal's moments, so they may be too large or spurious. In PBEsol two starts ended in different states of the spins. In RPBE a start from larger moments didn't settle or gave no result.", "r²SCAN": 2.37, "PBEsol": 2.68, "RPBE": 2.05}, {"member": "1.35 nm, of Co42Si42", "note": "It has moments in r²SCAN, unlike the bulk in these runs. r²SCAN tends to overestimate a metal's moments, so they may be too large or spurious. In r²SCAN the conductance changes by over half within 0.1 eV of the chemical potential, so a small error in the levels would move it much.", "r²SCAN": 2.45, "PBEsol": 2.77, "RPBE": 2.13}, {"member": "1.57 nm, of Co57Si57", "note": "It has moments in r²SCAN, unlike the bulk in these runs. r²SCAN tends to overestimate a metal's moments, so they may be too large or spurious. In r²SCAN the conductance changes by over half within 0.1 eV of the chemical potential, so a small error in the levels would move it much. In r²SCAN two starts ended in different states of the spins. ", "r²SCAN": 2.39, "PBEsol": 2.69}], "agreement": {"margin": 0.03, "all methods": {"on_each_member's_sign": {"agree": 6, "disagree": 0}, "on_each_pair's_order": {"agree": 12, "disagree": 0, "too_close_to_tell": 3}}, "PBEsol against r²SCAN": {"on_each_member's_sign": {"agree": 6, "disagree": 0}, "on_each_pair's_order": {"agree": 12, "disagree": 0, "too_close_to_tell": 3}, "mean_difference": 0.34, "mean_absolute_difference_as_percent_of_the_mean_size": 13.9, "mean_absolute_difference_in_changes_between_members_as_percent_of_their_mean_size": 55.0}, "RPBE against r²SCAN": {"on_each_member's_sign": {"agree": 5, "disagree": 0}, "on_each_pair's_order": {"agree": 8, "disagree": 0, "too_close_to_tell": 2}, "mean_difference": -0.318, "mean_absolute_difference_as_percent_of_the_mean_size": 12.9, "mean_absolute_difference_in_changes_between_members_as_percent_of_their_mean_size": 4.4}}}]}